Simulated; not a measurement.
{"formula": "Bi6MgO8(SO4)2", "space_group": "C2", "property": "Bader charges", "method": {"name": "r²SCAN, with Bader's analysis of the density", "program": "our DFT code", "known_error": "In our tests on over 100 crystals, our DFT code's and VASP's mean charges of an element differed by 0.01 e in the median, and by about 0.3 e at most, in perchlorates, where our DFT code's match a calculation with all the electrons."}, "notes": ["Sites are numbered by element in the order of the structure's list, and are given only where an element's atoms differ by 0.05 e or more.", "A Bader charge is not an oxidation state: in a salt it's usually smaller, and in an alloy it also counts how the atoms share the space.", "Our own script averages the atoms' charges, and gives any maximum of the density on a bond between two like atoms of a non-metal or metalloid to those atoms.", "The values leave out spin–orbit coupling.", "The remaining notes are on the crystal's structure and ground state.", "With spin–orbit coupling a gap in r²SCAN is usually too narrow, so it needn't be nearer the real one than the gap without."], "values": {"mean_charges_e": {"Bi": 1.97, "Mg": 1.78, "S": 4.06, "O": -1.36}, "charges_of_unlike_sites_e": {"O1": -1.25, "O2": -1.24, "O3": -1.43, "O4": -1.33, "O5": -1.49, "O6": -1.46, "O7": -1.23, "O8": -1.23, "O9": -1.44}, "mean_basin_volumes_Å3": {"Bi": 19.7, "Mg": 4.9, "S": 3.6, "O": 14.6}}, "structure": {"cell": {"a": 15.557, "b": 5.543, "c": 11.347, "beta": 131.85}, "sites": [["Bi", "4c", 0.0221, 0, 0.6947], ["Bi", "4c", 0.1535, 0.5054, 0.6457], ["Bi", "4c", 0.1608, 0.5787, 0.9906], ["Mg", "2a", 0, 0.9898, 0], ["S", "4c", 0.142, 0.4674, 0.2733], ["O", "2b", 0, 0.2774, 0.5], ["O", "2b", 0, 0.7558, 0.5], ["O", "4c", 0.0696, 0.4965, 0.3145], ["O", "4c", 0.093, 0.9313, 0.9436], ["O", "4c", 0.1061, 0.2437, 0.1776], ["O", "4c", 0.1192, 0.6775, 0.1723], ["O", "4c", 0.1622, 0.7286, 0.8111], ["O", "4c", 0.1729, 0.2339, 0.8141], ["O", "4c", 0.2348, 0.9551, 0.5871]], "relaxed_in": "r²SCAN", "starting_structure": "a guess, made by putting other elements into another crystal's structure, and relaxing or resizing it with learned potentials"}, "ground_state": {"method": "r²SCAN", "program": "our DFT code", "energy_above_hull_meV_per_atom": 0, "magnetic_order": "none"}, "notes_on_the_results": {"notes": ["The remaining notes are on the crystal's structure and ground state.", "Without spin–orbit coupling, a wide gap in r²SCAN of an oxide of Bi is typically within about 10% of the measured edge of absorption."]}, "run_times": {"this_property": ["Our DFT code, r²SCAN single point with Bader charges (25 atoms, 120 k-points): 24 s on 16 vCPUs (AMD EPYC)."]}}